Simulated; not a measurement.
{"formula": "CoSbTe3", "space_group": "Pnma", "property": "plasma frequency and Fermi velocity", "method": {"name": "r²SCAN+rVV10", "program": "The DFT code and BoltzTraP2 26.3.1", "known_error": "In our tests on 28 metals, its plasma frequencies missed the measured ones by 13% in the median and were mostly too high, most of all in the magnets Fe and FeSn, at 1.7 and 2.6 times the measured."}, "notes": ["BoltzTraP2 interpolated the bands from 508 irreducible k-points. The sums over the Fermi surface are at 300 K, without spin–orbit coupling. The plasma frequency is Drude's, unscreened. All electrons are taken to have one mean free path λ, which isn't calculated. Correlations that make electrons heavier are left out."], "caution": "Some of these results are doubtful; see the notes after them.", "structure": {"cell": {"a": 9.51, "b": 3.958, "c": 13.944}, "sites": [["Co", "4c", 0.1623, 0.25, 0.0448], ["Sb", "4c", 0.0084, 0.25, 0.6633], ["Te", "4c", 0.1808, 0.25, 0.4869], ["Te", "4c", 0.2842, 0.25, 0.2088], ["Te", "4c", 0.4956, 0.25, 0.5978]], "relaxed_in": "r²SCAN+rVV10", "starting_structure": "a guess, made by putting other elements into a known structure and scaling its cell"}, "values": {"plasma_frequency_eV": 0.3, "rms_fermi_velocity_1e5_m_per_s": 1.96, "resistivity_times_mean_free_path_1e-16_ohm_m2": null, "lowest_plasma_frequency_eV": 0.28, "highest_plasma_frequency_eV": 0.31, "resistivity_times_mean_free_path_along_best_axis_1e-16_ohm_m2": null, "resistivity_times_mean_free_path_along_worst_axis_1e-16_ohm_m2": null}, "ground_state": {"method": "r²SCAN+rVV10", "program": "dft", "energy_above_hull_meV_per_atom": 67, "magnetic_order": "none"}, "notes_on_the_results": {"notes": ["The plasma frequency is 0.31 eV along a, 0.31 along c and 0.28 along b, with a root mean square of 0.30. On their own k-mesh, these sums have 0.024 states per eV and atom at the Fermi level.", "The resistivity times λ is 1000 × 10⁻¹⁶ Ω m² along c, 1100 along a and 1300 along b, with a harmonic mean of 1100. A product of over 999 isn't given as a value, since it is only rough, and the k-mesh's noise can make it far too low.", "In this method it has few carriers, whose number rests on a slight overlap of the bands, so these figures are only rough.", "The remaining notes are on the crystal's structure and ground state.", "The ground state's bands, in r²SCAN+rVV10, touch or overlap only slightly, and that functional can close a real gap.", "Spin–orbit coupling takes the ground state's density of states at the Fermi level from 0.03 to 0.07 per eV per atom."]}, "run_times": {"this_property": ["r²SCAN+rVV10 single point with band energies, 7 runs (20 atoms, 84 k-points): from 25 s (bands at 40 k-points) to 75 s (bands at 320 k-points) on 16 vCPUs (AMD EPYC), summing to 5.8 min.", "BoltzTraP2, band interpolation and Boltzmann transport, 4 runs (20 atoms): from 2 s (9 bands, 40 irreducible k-points) to 4 s (11 bands, 508 irreducible k-points) on 4 vCPUs (AMD EPYC), summing to 11 s.", "Together these used 93 vCPU-minutes."]}}